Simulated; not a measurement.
{"material": "C2/c Y₂SiO₅(10-1) on I4₁/amd ScVO₄(100)", "family": "junctions of semiconductors and insulators", "design": {"substrate": "ScVO4", "film": "Y2SiO5", "fit": 1}, "method": "One abrupt interface between two stoichiometric slabs in vacuum, at 0 K, with the film strained to the substrate. Indices are on the axes of each space group's standard setting. Each crystal was relaxed beforehand in r²SCAN+rVV10 in VASP. The learned potential PET-MAD ranked its faces and endings, and with D3 chose the arrangement, and but for magnetic metals and some other magnets set the film's thinning and inner displacements and each slab's far face, which DFT holds as they are. r²SCAN+rVV10 in our DFT code (PAW, 480 eV, dipole correction) relaxed up to 6 Å on each side of the interface, and the same atoms of each slab alone, for up to three pairs of endings. The values are those of the pair with the highest work of separation less the cost of its two cuts, which is the potential's less what the bare slabs gain in DFT. Band edges are those of the unstrained bulk crystals in HSE06, plus any spin–orbit shift from r²SCAN in VASP, lined up by the atoms' potentials in each slab's middle, and followed to the interface along any field there.", "check_against_measurements": {"summary": "The valence offsets were compared with published measurements on 103 pairs, whatever face was measured, and the conduction offsets on 40, many of them derived from measured gaps. They were 0.91 and 0.93 eV off (root mean square). Half of the valence offsets were within 0.38 eV, but 19 missed by over 1 eV, and the worst by 3.9 eV. Sorted afterwards, those with a face that is said to be made neutral by a partly filled plane, or with a warning of a field, did no better than predicting no change, and those with a gap of over 6 eV were about 1.2 eV off. The work and the dipole are unchecked. About a fifth of the library was added after this comparison: most of its magnets, ordered alloys and semimetals, every crystal of over 24 atoms, and those with Pr, Nd or a noble gas.", "properties": {"valence offset": {"bar": "missed, with a mean error in a change of 0.92 eV, against a bar of 0.35 and 1.76 for predicting no change", "least_change_taken_as_resolved": "0.95 eV"}, "conduction offset": {"bar": "missed, with a mean error in a change of 0.70 eV, against a bar of 0.35 and 1.42 for predicting no change", "least_change_taken_as_resolved": "0.95 eV"}}}, "known_limit": "Our DFT code often warns that a k-mesh, which is shifted off Γ, lacks the crystal's symmetry. For 107 bulk crystals with that warning, the HSE06 gaps were within 0.1 eV of VASP's. Its effect on the slabs is untested.", "warnings": ["Only those faces of Y₂SiO₅ that have small cells were tried, so it may have one of lower energy.", "Nothing tests how far the two crystals would react in time, or whether this interface could be grown. Other faces, endings or oxygen contents can give very different values."], "substrate": {"formula": "ScVO4", "space_group": "I4_1/amd", "lattice_lengths_A": [6.775, 6.775, 6.118], "face": "(100)", "cells_in_the_ending": 1, "outer_planes_before_relaxing": "O₂, Sc₂V₂O₄ at 1.3 Å, O₂ at 2.6 Å", "on_the_relaxed_bare_face": "each element's outermost atom lies at a depth of 0.0 Å for O, 1.1 Å for V and 1.4 Å for Sc", "hse06_gap_eV": 4.14, "r2scan_rvv10_gap_without_spin_orbit_coupling_eV": 2.99, "spin_orbit_coupling_included": false, "bare_ionisation_energy_eV": 8.91, "bare_electron_affinity_eV": 4.77}, "film": {"formula": "Y2SiO5", "space_group": "C2/c", "lattice_lengths_A": [14.412, 6.704, 10.377], "face": "(10-1)", "cells_in_the_ending": 1, "outer_planes_before_relaxing": "O₂, Y₂O₂ at 0.4 Å, Si₂O₂ at 1.2 Å, Y₂O₂ at 1.8 Å", "on_the_relaxed_bare_face": "each element's outermost atom lies at a depth of 0.0 Å for O, 0.6 Å for Y and 1.1 Å for Si", "note": "The lattice lengths are the unstrained crystal's, and the bare levels the strained film's.", "hse06_gap_eV": 6.56, "r2scan_rvv10_gap_without_spin_orbit_coupling_eV": 5.42, "spin_orbit_coupling_included": true, "bare_ionisation_energy_eV": 7.15, "bare_electron_affinity_eV": 0.59}, "fit": "1 cell of Y₂SiO₅(10-1) on 2 of ScVO₄(100), with [010] along [010], in 82.9 Å² and 272 atoms; the film is strained by +1.1% and −2.0% in the plane and +0.6% along its normal", "values": {"valence_offset_eV": 0.45, "conduction_offset_eV": 2.87, "work_of_separation_J_per_m2": 1.33, "shortest_distance_across_A": 2.16, "interface_dipole_eV": -1.31, "alignment": "staggered (type II), with the lower conduction edge in ScVO₄ and the higher valence edge in Y₂SiO₅"}, "standard_errors": {}, "definitions": {"valence_offset_eV": "The film's valence edge less the substrate's.", "conduction_offset_eV": "The film's conduction edge less the substrate's.", "work_of_separation_J_per_m2": "The energy to part the interface into two relaxed slabs, with the film still strained.", "shortest_distance_across_A": "The shortest distance between an atom of the substrate and one of the film.", "interface_dipole_eV": "How far joining raises the film's levels against the substrate's, from where a common vacuum level puts them."}, "search": ["the learned potential PET-MAD, with D3's dispersion, relaxed 32 placings of 2 pairs of endings, and has a work of separation of 1.32 J/m² for this one", "ScVO₄ ends, before relaxing and in one cell of its face, in O₂, Sc₂V₂O₄ at 1.3 Å, O₂ at 2.6 Å", "Y₂SiO₅ ends, before relaxing and in one cell of its face, in O₂, Y₂O₂ at 0.4 Å, Si₂O₂ at 1.2 Å, Y₂O₂ at 1.8 Å"], "other_endings": ["in the same DFT with Y₂SiO₅ ending in O₄, Y₂ at 0.4 Å, Si₂O₂ at 1.0 Å, Y₂O₂ at 1.7 Å, which ranks 0.31 J/m² behind: valence offset +0.45 eV, conduction offset +2.87 eV, dipole −0.17 eV and work of separation 0.85 J/m², with a bare ionisation energy of 8.30 eV for Y₂SiO₅ and O–Sc nearest across (its joined cell's furthest atom, of O, moved 1.36 Å; less sure, for a rearranged joined cell)"], "bonding": "shortest distance across 2.16 Å (O–Sc, the film's atom first); contacts within 1.17 times their covalent radii and 0.7 Å of both atoms' shortest: O–Sc 4.8 per nm² at 2.16–2.18 Å, Y–O 7.2 per nm² at 2.27–2.94 Å", "structure": {"cell_A": [[0.0, 6.775, 0.0], [-12.235, 0.0, 0.0], [0.0, 0.0, 53.76]], "symbols": "O O Sc Sc V V O O O O O O O O Sc Sc V V O O O O O O O O Sc Sc V V O O O O O O O O Sc Sc V V O O O O O O O O Sc Sc V V O O O O O O O O Sc Sc V V O O O O O O O O Sc Sc V V O O O O O O O O Sc Sc V V O O O O O O O O Sc Sc V V O O O O O O O O Sc Sc V V O O O O O O O O Sc Sc V V O O O O O O O O Sc Sc V V O O O O O O O O O O Y Y Si Si O O Y Y O O O O O O O O Y Y O O Si Si Y Y O O O O O O O O Y Y Si Si O O Y Y O O O O O O O O Y Y O O Si Si Y Y O O O O O O O O Y Y Si Si O O Y Y O O O O O O O O Y Y O O Si Si Y Y O O O O O O O O Y Y Si Si O O Y Y O O O O O O O O Y Y O O Si Si Y Y O O O O", "substrate_atoms": 144, "positions_from_the_learned_potential_A": [[-1.22, 3.38, 6.82], [-0.3, 6.77, 6.82], [-4.65, 6.77, 8.14], [-2.99, 3.38, 8.14], [-6.14, 3.39, 7.97], [-1.5, 6.77, 7.97], [-5.0, 2.09, 7.92], [-2.65, 1.29, 7.92], [-4.99, 4.68, 7.91], [-2.64, 5.48, 7.92], [-0.45, 6.77, 9.35], [-1.07, 3.39, 9.35], [-4.16, 6.77, 10.14], [-3.48, 3.39, 10.14], [-1.51, 3.39, 11.41], [-6.13, 6.77, 11.41], [-3.06, 6.77, 11.44], [-4.59, 3.39, 11.44], [-1.97, 5.47, 11.44], [-5.68, 4.69, 11.44], [-1.97, 1.31, 11.44], [-5.67, 2.08, 11.44], [-3.5, 3.39, 12.74], [-4.15, 0.0, 12.74], [-1.09, 3.39, 13.51], [-0.44, 0.0, 13.51], [-4.59, 0.0, 14.81], [-3.06, 3.39, 14.81], [-6.12, 3.39, 14.81], [-1.53, 0.0, 14.81], [-5.02, 2.08, 14.81], [-2.62, 1.31, 14.81], [-5.02, 4.7, 14.81], [-2.62, 5.47, 14.81], [-0.44, 0.0, 16.12], [-1.09, 3.39, 16.12], [-4.15, 0.0, 16.89], [-3.5, 3.39, 16.89], [-1.53, 3.39, 18.2], [-6.12, 0.0, 18.2], [-3.06, 0.0, 18.2], [-4.59, 3.39, 18.2], [-1.97, 5.47, 18.2], [-5.68, 4.7, 18.2], [-1.97, 1.31, 18.2], [-5.68, 2.08, 18.2], [-3.5, 3.39, 19.51], [-4.15, 0.0, 19.51], [-1.09, 3.39, 20.28], [-0.44, 0.0, 20.28], [-4.57, 6.75, 21.58], [-3.06, 3.37, 21.58], [-6.12, 3.37, 21.58], [-1.51, 6.75, 21.59], [-5.04, 2.05, 21.58], [-2.63, 1.27, 21.63], [-5.03, 4.67, 21.58], [-2.6, 5.45, 21.56], [-0.4, 6.74, 22.89], [-1.13, 3.42, 22.87], [-4.11, 6.4, 23.69], [-3.54, 3.24, 23.65], [-1.75, 3.08, 24.86], [-6.06, 6.61, 24.96], [-3.01, 6.45, 24.98], [-4.65, 3.26, 24.98], [-1.84, 5.18, 25.21], [-5.84, 4.52, 24.88], [-2.01, 1.04, 24.82], [-5.42, 1.77, 25.1], [-3.57, 3.49, 26.2], [-4.01, 6.45, 26.33], [-7.34, 3.38, 6.82], [-6.42, 6.77, 6.82], [-10.77, 6.77, 8.14], [-9.11, 3.38, 8.14], [-0.02, 3.39, 7.97], [-7.62, 6.77, 7.97], [-11.11, 2.09, 7.92], [-8.76, 1.29, 7.92], [-11.11, 4.68, 7.91], [-8.76, 5.48, 7.92], [-6.57, 6.77, 9.35], [-7.19, 3.39, 9.35], [-10.28, 6.77, 10.14], [-9.6, 3.39, 10.14], [-7.62, 3.39, 11.41], [-0.02, 6.77, 11.41], [-9.18, 6.77, 11.44], [-10.7, 3.39, 11.44], [-8.09, 5.47, 11.44], [-11.79, 4.69, 11.44], [-8.09, 1.31, 11.44], [-11.79, 2.08, 11.44], [-9.61, 3.39, 12.74], [-10.27, 0.0, 12.74], [-7.21, 3.39, 13.51], [-6.55, 0.0, 13.51], [-10.71, 0.0, 14.81], [-9.18, 3.39, 14.81], [0.0, 3.39, 14.81], [-7.65, 0.0, 14.81], [-11.14, 2.08, 14.81], [-8.74, 1.31, 14.81], [-11.14, 4.7, 14.81], [-8.74, 5.47, 14.81], [-6.55, 0.0, 16.12], [-7.21, 3.39, 16.12], [-10.27, 0.0, 16.89], [-9.61, 3.39, 16.89], [-7.65, 3.39, 18.2], [0.0, 0.0, 18.2], [-9.18, 0.0, 18.2], [-10.71, 3.39, 18.2], [-8.08, 5.47, 18.2], [-11.8, 4.7, 18.2], [-8.08, 1.31, 18.2], [-11.8, 2.08, 18.2], [-9.61, 3.39, 19.51], [-10.27, 0.0, 19.51], [-7.21, 3.39, 20.28], [-6.55, 0.0, 20.28], [-10.69, 0.03, 21.58], [-9.18, 3.41, 21.58], [-0.01, 3.42, 21.58], [-7.63, 0.03, 21.59], [-11.15, 2.11, 21.58], [-8.72, 1.33, 21.56], [-11.15, 4.73, 21.57], [-8.74, 5.51, 21.63], [-6.52, 0.05, 22.89], [-7.25, 3.37, 22.87], [-10.22, 0.39, 23.69], [-9.65, 3.54, 23.65], [-7.86, 3.71, 24.87], [-12.18, 0.19, 24.96], [-9.13, 0.34, 24.97], [-10.76, 3.53, 24.98], [-8.14, 5.74, 24.83], [-11.54, 5.02, 25.09], [-7.96, 1.6, 25.21], [-11.96, 2.27, 24.89], [-9.68, 3.31, 26.21], [-10.14, 0.34, 26.32], [-10.93, 4.47, 46.94], [-4.82, 2.33, 46.94], [-5.67, 6.5, 46.5], [-11.78, 0.3, 46.5], [-11.56, 2.49, 46.36], [-5.45, 4.31, 46.36], [-5.11, 1.15, 45.88], [-11.22, 5.65, 45.88], [-7.42, 4.39, 45.76], [-1.29, 2.41, 45.76], [-1.65, 0.23, 45.22], [-7.77, 6.57, 45.21], [-6.37, 1.57, 44.92], [-0.25, 5.23, 44.92], [-3.81, 0.82, 44.93], [-9.93, 5.98, 44.93], [-11.3, 2.74, 44.21], [-5.18, 4.06, 44.22], [-8.87, 1.66, 44.11], [-2.75, 5.13, 44.12], [-1.21, 3.46, 43.83], [-7.32, 3.34, 43.83], [-7.64, 5.69, 43.29], [-1.53, 1.1, 43.29], [-10.1, 2.27, 43.25], [-3.98, 4.52, 43.26], [-3.69, 0.93, 42.64], [-9.81, 5.87, 42.63], [-9.49, 3.59, 42.48], [-3.37, 3.21, 42.49], [-4.47, 5.61, 42.16], [-10.58, 1.19, 42.15], [-5.78, 1.26, 41.87], [-11.91, 5.54, 41.88], [-0.74, 3.15, 41.48], [-6.84, 3.65, 41.48], [-6.58, 5.94, 41.4], [-0.47, 0.86, 41.4], [-0.13, 4.49, 40.74], [-6.24, 2.32, 40.74], [-2.6, 1.06, 40.66], [-8.72, 5.74, 40.66], [-9.02, 3.44, 40.17], [-2.9, 3.36, 40.17], [-1.42, 5.09, 39.97], [-7.53, 1.69, 39.98], [-11.16, 4.12, 39.73], [-5.05, 2.71, 39.73], [-6.32, 6.07, 39.14], [-0.19, 0.71, 39.15], [-3.83, 5.1, 38.91], [-9.95, 1.72, 38.9], [-8.46, 6.75, 38.7], [-2.34, 0.05, 38.7], [-2.64, 2.36, 38.21], [-8.76, 4.44, 38.21], [-5.12, 5.7, 38.14], [-11.23, 1.09, 38.14], [-10.9, 4.25, 37.48], [-4.77, 2.55, 37.47], [-4.5, 0.26, 37.39], [-10.64, 6.54, 37.39], [-11.69, 2.15, 36.99], [-5.58, 4.64, 36.99], [-0.77, 4.65, 36.79], [-6.88, 2.16, 36.78], [-7.95, 6.54, 36.39], [-1.82, 0.26, 36.38], [-1.56, 2.55, 36.3], [-7.68, 4.25, 36.3], [-7.34, 1.1, 35.64], [-1.22, 5.71, 35.64], [-9.82, 4.44, 35.57], [-3.7, 2.35, 35.56], [-3.99, 0.05, 35.07], [-10.12, 6.75, 35.07], [-8.63, 1.7, 34.87], [-2.51, 5.08, 34.88], [-6.14, 0.73, 34.64], [-0.03, 6.09, 34.63], [-1.3, 2.68, 34.05], [-7.41, 4.09, 34.05], [-11.04, 1.71, 33.81], [-4.93, 5.11, 33.81], [-3.44, 3.36, 33.61], [-9.56, 3.44, 33.61], [-9.85, 5.75, 33.12], [-3.74, 1.06, 33.12], [-0.1, 2.32, 33.04], [-6.21, 4.48, 33.04], [-5.88, 0.89, 32.37], [-12.0, 5.91, 32.36], [-11.77, 3.66, 32.29], [-5.64, 3.15, 32.29], [-6.7, 5.57, 31.95], [-0.57, 1.23, 31.94], [-8.08, 1.18, 31.62], [-1.96, 5.62, 31.61], [-3.09, 3.24, 31.31], [-9.21, 3.56, 31.3], [-8.76, 5.84, 31.16], [-2.64, 0.96, 31.16], [-2.35, 4.47, 30.55], [-8.47, 2.33, 30.55], [-4.75, 1.0, 30.5], [-10.86, 5.8, 30.5], [-11.2, 3.49, 29.81], [-5.08, 3.31, 29.82], [-3.33, 4.99, 29.35], [-9.45, 1.8, 29.35], [-1.1, 3.92, 29.75], [-7.21, 2.87, 29.75], [-8.55, 5.85, 28.8], [-2.44, 0.96, 28.81], [-5.99, 5.2, 28.96], [-12.11, 1.6, 28.96], [-10.73, 6.67, 28.45], [-4.61, 0.13, 28.45], [-5.41, 2.09, 28.08], [-11.54, 4.71, 28.07], [-7.24, 5.36, 27.95], [-1.13, 1.43, 27.95], [-1.39, 4.81, 27.66], [-7.5, 1.98, 27.67], [-6.74, 6.66, 27.04], [-0.63, 0.14, 27.04], [-1.31, 2.73, 26.99], [-7.43, 4.06, 27.0]], "relaxed_positions_A": [[-1.22, 3.38, 6.82], [-0.3, 6.77, 6.82], [-4.65, 6.77, 8.14], [-2.99, 3.38, 8.14], [-6.14, 3.39, 7.97], [-1.5, 6.77, 7.97], [-5.0, 2.09, 7.92], [-2.65, 1.29, 7.92], [-4.99, 4.68, 7.91], [-2.64, 5.48, 7.92], [-0.45, 6.77, 9.35], [-1.07, 3.39, 9.35], [-4.16, 6.77, 10.14], [-3.48, 3.39, 10.14], [-1.51, 3.39, 11.41], [-6.13, 6.77, 11.41], [-3.06, 6.77, 11.44], [-4.59, 3.39, 11.44], [-1.97, 5.47, 11.44], [-5.68, 4.69, 11.44], [-1.97, 1.31, 11.44], [-5.67, 2.08, 11.44], [-3.5, 3.39, 12.74], [-4.15, 0.0, 12.74], [-1.09, 3.39, 13.51], [-0.44, 0.0, 13.51], [-4.59, 0.0, 14.81], [-3.06, 3.39, 14.81], [-6.12, 3.39, 14.81], [-1.53, 0.0, 14.81], [-5.02, 2.08, 14.81], [-2.62, 1.31, 14.81], [-5.02, 4.7, 14.81], [-2.62, 5.47, 14.81], [-0.44, 0.0, 16.12], [-1.09, 3.39, 16.12], [-4.15, 0.0, 16.89], [-3.5, 3.39, 16.89], [-1.53, 3.39, 18.2], [-6.12, 0.0, 18.2], [-3.06, 0.0, 18.2], [-4.59, 3.39, 18.2], [-1.97, 5.47, 18.2], [-5.68, 4.7, 18.2], [-1.97, 1.31, 18.2], [-5.68, 2.08, 18.2], [-3.5, 3.39, 19.51], [-4.15, 0.0, 19.51], [-1.09, 3.39, 20.28], [-0.44, 0.0, 20.28], [-4.58, 6.75, 21.59], [-3.06, 3.36, 21.59], [-6.12, 3.37, 21.58], [-1.52, 6.75, 21.59], [-5.03, 2.06, 21.57], [-2.62, 1.27, 21.63], [-5.03, 4.68, 21.58], [-2.6, 5.44, 21.56], [-0.41, 6.72, 22.89], [-1.12, 3.41, 22.87], [-4.12, 6.43, 23.67], [-3.52, 3.26, 23.65], [-1.73, 3.09, 24.87], [-6.07, 6.63, 24.96], [-3.02, 6.46, 24.96], [-4.64, 3.28, 24.98], [-1.85, 5.21, 25.19], [-5.83, 4.55, 24.88], [-2.02, 1.06, 24.81], [-5.46, 1.81, 25.09], [-3.56, 3.5, 26.22], [-4.04, 6.49, 26.29], [-7.34, 3.38, 6.82], [-6.42, 6.77, 6.82], [-10.77, 6.77, 8.14], [-9.11, 3.38, 8.14], [-0.02, 3.39, 7.97], [-7.62, 6.77, 7.97], [-11.11, 2.09, 7.92], [-8.76, 1.29, 7.92], [-11.11, 4.68, 7.91], [-8.76, 5.48, 7.92], [-6.57, 6.77, 9.35], [-7.19, 3.39, 9.35], [-10.28, 6.77, 10.14], [-9.6, 3.39, 10.14], [-7.62, 3.39, 11.41], [-0.02, 6.77, 11.41], [-9.18, 6.77, 11.44], [-10.7, 3.39, 11.44], [-8.09, 5.47, 11.44], [-11.79, 4.69, 11.44], [-8.09, 1.31, 11.44], [-11.79, 2.08, 11.44], [-9.61, 3.39, 12.74], [-10.27, 0.0, 12.74], [-7.21, 3.39, 13.51], [-6.55, 0.0, 13.51], [-10.71, 0.0, 14.81], [-9.18, 3.39, 14.81], [0.0, 3.39, 14.81], [-7.65, 0.0, 14.81], [-11.14, 2.08, 14.81], [-8.74, 1.31, 14.81], [-11.14, 4.7, 14.81], [-8.74, 5.47, 14.81], [-6.55, 0.0, 16.12], [-7.21, 3.39, 16.12], [-10.27, 0.0, 16.89], [-9.61, 3.39, 16.89], [-7.65, 3.39, 18.2], [0.0, 0.0, 18.2], [-9.18, 0.0, 18.2], [-10.71, 3.39, 18.2], [-8.08, 5.47, 18.2], [-11.8, 4.7, 18.2], [-8.08, 1.31, 18.2], [-11.8, 2.08, 18.2], [-9.61, 3.39, 19.51], [-10.27, 0.0, 19.51], [-7.21, 3.39, 20.28], [-6.55, 0.0, 20.28], [-10.69, 0.02, 21.59], [-9.18, 3.41, 21.59], [-0.0, 3.41, 21.58], [-7.63, 0.03, 21.59], [-11.15, 2.1, 21.58], [-8.72, 1.33, 21.56], [-11.15, 4.72, 21.57], [-8.74, 5.5, 21.63], [-6.52, 0.06, 22.89], [-7.24, 3.36, 22.87], [-10.23, 0.36, 23.67], [-9.64, 3.53, 23.65], [-7.85, 3.7, 24.87], [-12.19, 0.16, 24.96], [-9.14, 0.32, 24.96], [-10.76, 3.5, 24.98], [-8.13, 5.73, 24.81], [-11.57, 4.97, 25.09], [-7.97, 1.58, 25.19], [-11.95, 2.23, 24.88], [-9.68, 3.29, 26.22], [-10.16, 0.3, 26.29], [-10.92, 4.47, 46.92], [-4.81, 2.32, 46.93], [-5.66, 6.5, 46.49], [-11.77, 0.29, 46.49], [-11.55, 2.49, 46.35], [-5.44, 4.3, 46.35], [-5.1, 1.15, 45.87], [-11.21, 5.64, 45.87], [-7.41, 4.39, 45.74], [-1.28, 2.4, 45.74], [-1.64, 0.23, 45.21], [-7.76, 6.56, 45.2], [-6.36, 1.57, 44.9], [-0.25, 5.22, 44.9], [-3.8, 0.82, 44.92], [-9.92, 5.97, 44.91], [-11.29, 2.73, 44.2], [-5.17, 4.05, 44.21], [-8.86, 1.66, 44.1], [-2.74, 5.12, 44.11], [-1.2, 3.46, 43.81], [-7.32, 3.33, 43.81], [-7.63, 5.69, 43.27], [-1.52, 1.1, 43.28], [-10.09, 2.27, 43.24], [-3.98, 4.52, 43.24], [-3.68, 0.93, 42.63], [-9.8, 5.86, 42.62], [-9.48, 3.58, 42.47], [-3.36, 3.21, 42.47], [-4.46, 5.61, 42.15], [-10.58, 1.19, 42.14], [-5.77, 1.26, 41.86], [-11.9, 5.53, 41.87], [-0.73, 3.15, 41.47], [-6.83, 3.65, 41.47], [-6.57, 5.93, 41.38], [-0.46, 0.86, 41.39], [-0.12, 4.48, 40.72], [-6.24, 2.31, 40.72], [-2.59, 1.05, 40.65], [-8.71, 5.74, 40.65], [-9.01, 3.43, 40.16], [-2.89, 3.36, 40.16], [-1.41, 5.09, 39.95], [-7.52, 1.68, 39.96], [-11.15, 4.11, 39.72], [-5.04, 2.7, 39.71], [-6.31, 6.07, 39.13], [-0.19, 0.7, 39.13], [-3.82, 5.09, 38.9], [-9.94, 1.72, 38.89], [-8.45, 6.75, 38.69], [-2.33, 0.05, 38.69], [-2.63, 2.36, 38.2], [-8.75, 4.44, 38.2], [-5.11, 5.7, 38.12], [-11.22, 1.09, 38.12], [-10.89, 4.25, 37.46], [-4.76, 2.55, 37.46], [-4.5, 0.26, 37.38], [-10.63, 6.53, 37.38], [-11.68, 2.15, 36.98], [-5.57, 4.64, 36.98], [-0.76, 4.65, 36.77], [-6.87, 2.16, 36.77], [-7.94, 6.53, 36.37], [-1.81, 0.26, 36.37], [-1.55, 2.54, 36.29], [-7.67, 4.25, 36.29], [-7.33, 1.09, 35.63], [-1.21, 5.7, 35.63], [-9.81, 4.44, 35.55], [-3.69, 2.35, 35.55], [-3.99, 0.04, 35.06], [-10.11, 6.75, 35.06], [-8.62, 1.7, 34.86], [-2.5, 5.07, 34.87], [-6.13, 0.73, 34.62], [-0.02, 6.09, 34.62], [-1.29, 2.68, 34.03], [-7.4, 4.09, 34.04], [-11.03, 1.7, 33.8], [-4.92, 5.11, 33.79], [-3.43, 3.36, 33.59], [-9.55, 3.44, 33.59], [-9.84, 5.74, 33.1], [-3.73, 1.05, 33.1], [-0.09, 2.31, 33.03], [-6.2, 4.48, 33.03], [-5.87, 0.88, 32.37], [-11.99, 5.91, 32.36], [-11.76, 3.65, 32.27], [-5.63, 3.14, 32.27], [-6.69, 5.57, 31.93], [-0.56, 1.22, 31.92], [-8.07, 1.18, 31.62], [-1.95, 5.61, 31.62], [-3.08, 3.22, 31.28], [-9.2, 3.57, 31.28], [-8.76, 5.85, 31.16], [-2.64, 0.94, 31.16], [-2.34, 4.47, 30.54], [-8.45, 2.33, 30.54], [-4.74, 1.0, 30.49], [-10.86, 5.79, 30.49], [-11.19, 3.49, 29.82], [-5.07, 3.3, 29.82], [-3.31, 5.0, 29.34], [-9.43, 1.79, 29.34], [-1.08, 3.92, 29.74], [-7.2, 2.87, 29.74], [-8.54, 5.84, 28.79], [-2.42, 0.96, 28.79], [-5.96, 5.18, 28.93], [-12.08, 1.61, 28.92], [-10.71, 6.66, 28.45], [-4.59, 0.13, 28.46], [-5.41, 2.08, 28.07], [-11.53, 4.71, 28.07], [-7.23, 5.35, 27.93], [-1.11, 1.44, 27.93], [-1.38, 4.82, 27.67], [-7.49, 1.97, 27.68], [-6.75, 6.65, 27.01], [-0.63, 0.14, 27.01], [-1.3, 2.74, 26.98], [-7.41, 4.04, 26.98]], "largest_force_eV_per_A": 0.024}, "run_times": ["structure search with the learned potential PET-MAD and D3 (272 atoms): 844 s on 16 vCPUs (AMD EPYC).", "r²SCAN+rVV10 potentials and edges of a bulk crystal in our DFT code, 2 runs (12 to 32 atoms): 7 to 22 s each on 16 vCPUs (AMD EPYC, Intel Xeon).", "HSE06 band edges of a bulk crystal in our DFT code (12 atoms): 10 s on 16 vCPUs (AMD EPYC).", "HSE06 band edges of a bulk crystal in our DFT code (32 atoms): 7 s on 60 vCPUs (AMD EPYC).", "r²SCAN+rVV10 relaxation of a slab in our DFT code, 5 runs (128 to 272 atoms): 142 to 4,198 s each on 16 vCPUs (Intel Xeon).", "r²SCAN+rVV10 single point of a slab in our DFT code, 5 runs (128 to 272 atoms): 80 to 611 s each on 16 vCPUs (Intel Xeon)."]}